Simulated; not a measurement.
{"property": "how strain changes a point defect's energies", "host": "wurtzite ZnO", "formula": "ZnO", "defect": "Cu on a site of Zn paired with an interstitial H", "symbol": "Cu_Zn–H_i", "method": "Plane-wave PAW DFT, in a supercell of 300 sites with one k-point at Γ, Gaussian smearing of 0.01 eV and no symmetry, at 0 K and without vibrations, dispersion or spin–orbit coupling. Each charge starts from its own lowest site, structure and spin, which a search of many sites, rebonded shapes and random moves had found in r²SCAN and HSE06, without strain and with an older build. HSE06 relaxed the atoms to 0.005 eV/Å without strain, and to 0.01 at each strain of the series. DD-r²SCAN and r²SCAN each moved the atoms again, without strain. Each method has its own lattice and elastic constants, and its cutoff's middle is 510 eV in HSE06, 570 eV in DD-r²SCAN and 570 eV in r²SCAN. DD-r²SCAN is a dielectric-dependent global hybrid on r²SCAN, whose 23.1% of exact exchange is the inverse of r²SCAN's optical permittivity. Each relaxed cell was searched for lower electronic states, with an open shell's net spin held. A strained one starts from the unstrained structure and magnetic order, so another form may come lower under strain. Dipoles come from the stress less the perfect supercell's, averaged over the defect's own symmetry. Charged formation energies have Kumagai and Oba's correction, with r²SCAN's static permittivity and its slope in the strain. Their dipoles take the band edge's own slope, in place of the program's estimated offset.", "known_error": "Against measurements, and as a share of their mean size, HSE06 missed the volumes of 12 dopants in Si, Ge, GaAs and diamond by 20% on average, the pressure shifts of 16 levels in Si, Ge, GaAs and InP by 19%, and the traceless dipoles of 6 defects in Si and diamond by 26%, with every clear sign right. Most of those levels' shifts are largely the band's own. No other host was checked, and so no oxide or nitride.", "definitions": "Strain and stress are positive in tension. The conventional cell's a lies along x and its b in the plane of x and y, and tensors are listed as xx, yy, zz, yz, xz and xy. The elastic dipole is minus the formation energy's slope in the strain, with the atoms' chemical potentials fixed. The relaxation volume is that energy's slope in the pressure, where 1 Å³ is 6.24 meV/GPa. It's the crystal's change of volume at a fixed number of sites. An atom's listed neighbours are only its nearest, and may leave out bonds that are over about a tenth longer. A charged defect's values depend on where its electrons go, and have the Fermi level tied to the valence band's top unless they name the conduction band. Where a strain splits either edge, dipoles and slopes take its mean, while the series takes the highest valence state and the lowest conduction one. Under biaxial strain the crystal is a film on the named plane with a free face, and under uniaxial stress a bar along the named direction with free sides, both by linear elasticity. Slopes are for the printed orientation under each equivalent plane or direction. The series takes at each sign the one that lowers the energy most, as if the defect could turn. Each charge is oriented and turned by itself, so the difference of two charges' printed slopes needn't be a level's. The values hold only for the printed form and its copies under the host's symmetry. Any form on an unlike site or along an unlike bond (basal instead of along c, or the reverse) wasn't strained, though it can lie close in energy and have slopes of the other sign.", "notes": ["At a biaxial strain of -2% in HSE06, the charge 0 may have changed its form, as an atom moved 0.63 Å and its energy is 65 meV lower than the stresses account for."], "host_crystal": {"space_group": "P6_3mc", "a_b_c_Å": {"HSE06": [3.249, 3.249, 5.221], "DD-r²SCAN": [3.226, 3.226, 5.176], "r²SCAN": [3.236, 3.236, 5.211]}, "volume_per_atom_Å3": {"HSE06": 11.94, "DD-r²SCAN": 11.66, "r²SCAN": 11.81}, "bulk_modulus_GPa": {"HSE06": 145, "DD-r²SCAN": 158, "r²SCAN": 150}, "elastic_constants_in_HSE06_GPa": {"C11": 213, "C12": 121, "C13": 105, "C33": 219, "C44": 43, "C66": 46}, "band_gap_eV": {"HSE06": 2.52, "DD-r²SCAN": 3.41, "r²SCAN": 1.26}, "gap_under_pressure_meV_per_GPa": {"HSE06": 16.1, "DD-r²SCAN": 15.4, "r²SCAN": 10.3}, "dipole_to_add_per_unit_charge_for_the_conduction_band_in_HSE06_eV": [1.6, 1.6, 3.6, 0.0, 0.0, 0.0]}, "states": [{"charge": 1, "net_spin_μB": 1, "structure_in_HSE06": {"point_group_within_0.04_Å": "m", "in_words": "One Cu has 3 O at 1.85 to 1.90 Å and 1 H at 2.00 Å, and lies 0.71 Å from a site of Zn, which in the perfect crystal has 4 neighbours at a mean 1.98 Å. One H lies between the sites, with 1 O at 0.96 Å. The largest moments, in μB, are 0.71 on Cu and 0.11 on O.", "nearest_atoms_Å": ["H -0.85 -0.49 -0.19", "Cu 0.85 0.49 0.18", "O -1.61 -0.93 -0.59", "O 0.25 2.11 -0.48", "O 1.95 -0.84 -0.48", "O 0.30 0.17 1.97"]}, "Bader_charges_and_volumes_in_HSE06": "Cu +1.12 e and 11.2 Å³; H +0.53 e and 2.1 Å³; the perfect host's O -1.31 e and 13.4 Å³; the perfect host's Zn +1.31 e and 10.4 Å³", "elastic_dipole_eV": {"HSE06": [9.4, 9.3, 3.7, 0.6, 1.1, 0.1], "DD-r²SCAN": [9.7, 9.7, 3.9, 0.5, 0.8, 0.0], "r²SCAN": [9.2, 9.2, 4.3, 0.7, 1.2, 0.0]}, "relaxation_volume_Å3": {"HSE06": 8.1, "DD-r²SCAN": 7.7, "r²SCAN": 8.0}, "relaxation_volume_with_the_Fermi_level_at_the_conduction_band_Å3": {"HSE06": 10.7, "DD-r²SCAN": 10.2, "r²SCAN": 9.6}, "slopes_of_the_formation_energy": {"meV_per_%_of_biaxial_strain": {"(0 0 1)": {"HSE06": -152, "DD-r²SCAN": -154, "r²SCAN": -140}}, "meV_per_%_of_strain_under_uniaxial_stress": {"[1 0 0], [1 1 0]": {"HSE06": -44, "DD-r²SCAN": -42, "r²SCAN": -37}, "[0 1 0]": {"HSE06": -41, "DD-r²SCAN": -42, "r²SCAN": -37}}}}, {"charge": 0, "net_spin_μB": 0, "structure_in_HSE06": {"point_group_within_0.1_Å": "m", "in_words": "One Cu has 2 O at 1.86 Å, 1 H at 1.98 Å and 2 Zn at 2.69 Å, and lies 0.82 Å from a site of Zn, which in the perfect crystal has 4 neighbours at a mean 1.98 Å. One H lies between the sites, with 1 O at 0.97 Å.", "nearest_atoms_Å": ["H -0.85 -0.49 -0.03", "Cu 0.85 0.49 0.03", "O -1.63 -0.94 -0.41", "O 0.16 2.17 -0.39", "O 1.96 -0.95 -0.39", "Zn 1.84 2.98 0.28", "Zn 3.50 0.11 0.28"]}, "Bader_charges_and_volumes_in_HSE06": "Cu +0.63 e and 13.1 Å³; H +0.55 e and 2.1 Å³", "elastic_dipole_eV": {"HSE06": [7.6, 7.0, 4.1, 0.2, 0.3, 0.5], "DD-r²SCAN": [7.6, 7.2, 3.8, 0.2, 0.3, 0.4], "r²SCAN": [7.2, 6.7, 3.6, 0.2, 0.4, 0.4]}, "relaxation_volume_Å3": {"HSE06": 6.8, "DD-r²SCAN": 6.2, "r²SCAN": 6.2}, "slopes_of_the_formation_energy": {"meV_per_%_of_biaxial_strain": {"(0 0 1)": {"HSE06": -107, "DD-r²SCAN": -108, "r²SCAN": -103}}, "meV_per_%_of_strain_under_uniaxial_stress": {"[1 0 0], [1 1 0]": {"HSE06": -34, "DD-r²SCAN": -33, "r²SCAN": -30}, "[0 1 0]": {"HSE06": -22, "DD-r²SCAN": -23, "r²SCAN": -20}}}}], "levels": [{"transition": "(+1/0)", "above_the_valence_band_eV": {"HSE06": 1.72, "DD-r²SCAN": 2.3, "r²SCAN": 0.73}, "growth_of_its_distance_from_the_valence_band_meV_per_GPa": {"HSE06": -8, "DD-r²SCAN": -9, "r²SCAN": -11}, "growth_of_its_distance_from_the_conduction_band_meV_per_GPa": {"HSE06": 24, "DD-r²SCAN": 25, "r²SCAN": 22}}], "agreement_of_the_methods": "Each of the defect's volumes and slopes has 3 methods. Of the 11 that aren't close to zero, they agree on every sign, and their range is a median 11% of the largest size. They agree on the order of the charges' volumes.", "series_in_HSE06": {"hydrostatic_pressure": {"volume_change_%": [-1.5, 0.0, 1.5], "pressure_GPa": [2.25, 0.0, -2.1], "band_gap_eV": [2.559, 2.524, 2.489], "charge_+1": {"change_in_formation_energy_meV": [110, 0, -110], "the_same_at_the_conduction_band_meV": [145, 0, -145], "mean_distance_from_Cu_to_its_3_nearest_O_Å": [1.859, 1.865, 1.872], "mean_distance_from_H_to_its_1_nearest_O_Å": [0.96, 0.96, 0.96]}, "charge_0": {"change_in_formation_energy_meV": [91, 0, -94], "mean_distance_from_Cu_to_its_2_nearest_O_Å": [1.86, 1.861, 1.859], "mean_distance_from_H_to_its_1_nearest_O_Å": [0.973, 0.973, 0.972]}, "(+1/0)_above_the_valence_band_eV": [1.703, 1.722, 1.737]}, "biaxial_strain_on_(0 0 1)": {"strain_%": [-2.0, -1.0, 0.0, 1.0, 2.0], "stress_GPa": [-4.88, -2.39, 0.0, 2.27, 4.43], "volume_change_per_unit_strain": 1.04, "band_gap_eV": [2.508, 2.519, 2.524, 2.523, 2.516], "rise_of_the_valence_top_beyond_its_mean_slope_meV": [2, 1, 0, 1, 3], "charge_+1": {"change_in_formation_energy_meV": [288, 149, 0, -154, -310], "the_same_at_the_conduction_band_meV": [272, 144, 0, -155, -318], "mean_distance_from_Cu_to_its_3_nearest_O_Å": [1.858, 1.861, 1.865, 1.87, 1.875], "mean_distance_from_H_to_its_1_nearest_O_Å": [0.959, 0.959, 0.96, 0.961, 0.962]}, "charge_0": {"change_in_formation_energy_meV": [109, 107, 0, -107, -213], "mean_distance_from_Cu_to_its_2_nearest_O_Å": [1.999, 1.862, 1.861, 1.865, 1.869], "mean_distance_from_H_to_its_1_nearest_O_Å": [0.975, 0.974, 0.973, 0.972, 0.972]}, "(+1/0)_above_the_valence_band_eV": [1.543, 1.68, 1.722, 1.769, 1.819]}, "uniaxial_stress_along_[1 0 0]_unless_another_is_named": {"strain_%": [-1.0, 0.0, 1.0], "stress_GPa": [-1.33, 0.0, 1.3], "volume_change_per_unit_strain": 0.29, "band_gap_eV": [2.506, 2.524, 2.507], "rise_of_the_valence_top_beyond_its_mean_slope_meV": [17, 0, 16], "charge_+1": {"direction": ["[0 1 0]", null, "[1 0 0]"], "change_in_formation_energy_meV": [58, 0, -29], "the_same_at_the_conduction_band_meV": [40, 0, -46], "mean_distance_from_Cu_to_its_3_nearest_O_Å": [1.863, 1.865, 1.866], "mean_distance_from_H_to_its_1_nearest_O_Å": [0.96, 0.96, 0.96]}, "charge_0": {"direction": ["[0 1 0]", null, "[1 0 0]"], "change_in_formation_energy_meV": [23, 0, -35], "mean_distance_from_Cu_to_its_2_nearest_O_Å": [1.855, 1.861, 1.859], "mean_distance_from_H_to_its_1_nearest_O_Å": [0.973, 0.973, 0.972]}, "(+1/0)_above_the_valence_band_eV": [1.687, 1.722, 1.716]}}, "run_times": ["HSE06 relaxation and search for lower states of the perfect supercell, in the DFT code (300 atoms): 42 s on one H200.", "HSE06 relaxation and search for lower states, in the DFT code, 2 runs (301 atoms): 57 to 69 s each on one H200.", "HSE06 relaxations and searches for lower states under strain of the perfect supercell, in the DFT code, 4 runs (300 atoms): 83 to 149 s each on one H200.", "HSE06 relaxations and searches for lower states under strain, in the DFT code, 2 runs (301 atoms): 352 to 462 s each on one H200.", "HSE06 relaxation and search for lower states, in the DFT code (301 atoms): 56 s on one H100.", "DD-r²SCAN relaxation and search for lower states of the perfect supercell, in the DFT code (300 atoms): 66 s on one H200.", "DD-r²SCAN relaxation and search for lower states, in the DFT code, 2 runs (301 atoms): 79 to 99 s each on one H200.", "r²SCAN relaxation and search for lower states of the perfect supercell, in the DFT code (300 atoms): 86 s on 32 vCPUs (AMD EPYC).", "r²SCAN relaxation and search for lower states, in the DFT code, 2 runs (301 atoms): 301 to 330 s each on 32 vCPUs (AMD EPYC)."]}